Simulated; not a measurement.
{"property": "nucleation of a metal on a surface: a small cluster, flat against heaped", "metal": "Pt", "atoms": 6, "substrate": "TiN(111), with a full layer of NH in the places of the next N", "series": ["Pt clusters on TiN(111), with a full layer of NH in the places of the next N, by the number of atoms", "Clusters of 6 atoms on TiN(111), with a full layer of NH in the places of the next N, by the metal", "Clusters of 6 Pt atoms, by the substrate"], "slab": "The slab was cut from the bulk crystal, with 7 atomic layers, of which 4 are Ti. The lowest 3 are held at the bulk's places. A held layer of O covers its back. Its cell has 120 atoms. The full, ordered layer is an idealised ending.", "method": "Plane-wave PAW DFT, with a dipole correction, a 3×3 k-mesh and 0.15 eV of Gaussian smearing, from which the energies are extrapolated to none. r²SCAN+rVV10 (cutoff 570 eV) chose the structures. RPBE (510 eV) and PBEsol (510 eV) relaxed those again wherever they give a value, with no wider search. All are on r²SCAN+rVV10's lattice. In the DFT code each final energy had a search for lower electronic states with collinear spins, which doesn't try every magnetic order. There is no spin–orbit, zero-point or thermal term, and no vibrations were calculated. The free atom is in each method's lowest state, which needn't be the real atom's.", "search": "The learned potentials PET-MAD-S v1.6.0 and PET-OMat-S v1.0.0 (with D3) and a third one relaxed 578 random, grown and altered starts, some of them as deep as the lone adatom, and any that split or came within 4.3 Å of its periodic image was dropped. r²SCAN+rVV10 at 450 eV on a 2×2 k-mesh shifted off Γ began to relax 43 of their low structures, and went on with 12, of which 4 had the full settings. A potential also chose some of the relaxations' steps, but every structure here ends on DFT's own forces (at most 0.06 eV/Å, or 0.08 in the other relaxed methods).", "definitions": "A cluster is heaped if an atom sits on top of others, or stands over 1.2 Å above one and clearly further from the slab, so an upright one counts. Any other is called flat, and can be tilted, puckered or even three-dimensional. Either may be a saddle. One under which a bond of the slab has parted counts apart, as reacted. Reactions, alloying and defects weren't searched for. But for their difference, the energies are of the lower of flat and heaped, and a positive binding is a gain.", "known_errors": "This method missed our own marks against measurements. In r²SCAN+rVV10, dimers' binding on metals had a median error of 47% (0.09 eV; always guessing the measured median gives 34%), too strong in 6 of 14, with the right sign in 10 of 11 changes over 0.1 eV. Lone atoms' binding, nearly all on metals, had a median error of 26% (0.53 eV; always guessing the measured median gives 15%), too strong in 21 of 26, with the right sign in 48 of 62 changes over 0.1 eV. Whether the flat cluster of six is the lower gave the observed wetting in 50 of 59 pairs, and wrongly said 'wets' in 9 and 'does not wet' in 0, while guessing that metals alone are wetted gets 50. No nitride, silica or passivated face was among these. A search of twice the effort from another seed, on 25 random pairs of this sort, ended over 0.1 eV lower for 8 of 129 structures and as much higher for 1 (by at most 1.2 eV, or 11% of that one's binding against free atoms). It found 6 forms that the first hadn't, and missed 3. With a denser mesh (and a metal one layer thicker) or a wider sheet, the binding per atom of 12 clusters of four against free atoms moved by at most 0.09 eV (2%). Heaped less flat moved by at most 0.11 eV (10% of its mean size), but for one case whose new search missed the lowest heap, by 2.0 eV.", "doubts": ["Some of these results are doubtful; see the notes after them."], "energies_eV": {"heaped less flat, for the whole cluster (positive if flat is lower)": {"r²SCAN+rVV10": -0.6, "RPBE": 0.83, "PBEsol": -1.08}, "binding per atom, against lone adatoms": {"r²SCAN+rVV10": 1.74, "RPBE": 1.68, "PBEsol": 1.68}, "binding of the last atom, against a lone adatom": {"r²SCAN+rVV10": 2.35, "RPBE": 2.23, "PBEsol": 2.33}, "energy per atom over the bulk metal": {"r²SCAN+rVV10": 2.16, "RPBE": 1.71, "PBEsol": 2.08}, "binding per atom, against free atoms": {"r²SCAN+rVV10": 3.95, "RPBE": 3.12, "PBEsol": 4.33}, "binding against two clusters, of 4 and 2 atoms": {"r²SCAN+rVV10": 3.11, "RPBE": 3.26, "PBEsol": 2.97}, "binding against two clusters, of 3 and 3 atoms": {"r²SCAN+rVV10": 2.82, "RPBE": 2.17, "PBEsol": 3.26}}, "agreement_on_the_sign": {"heaped less flat, for the whole cluster (positive if flat is lower)": "the methods disagree", "binding per atom, against lone adatoms": "all 3 methods agree"}, "reacted_over_the_lowest_intact_in_r²SCAN+rVV10_eV": -0.8, "structures_in_r²SCAN+rVV10": {"surface_cell_ang": [[10.35, 0.0], [-5.17, 8.96]], "flat": {"shape": "planar", "raised_atoms": 0, "distances_between_neighbours_ang": [2.46, 2.46, 2.46, 2.46, 2.46, 2.46, 2.65, 2.65, 2.65], "each_atom's_nearest_in_the_slab_ang": ["H 2.02", "H 1.97", "H 1.97", "H 1.97", "H 2.02", "H 2.01"], "heights_over_the_clean_slab's_highest_atom_but_H_ang": [3.04, 2.99, 2.99, 2.99, 3.03, 3.03], "largest_move_of_a_slab_atom_but_H_ang": 0.05, "bader_charge_e": -0.85, "atoms'_Hirshfeld_moments_muB": [0.0, 0.0, 0.0, 0.0, 0.0, 0.0], "moment_of_the_cell_muB": 0.0, "work_function_eV": 5.27, "binding_within_the_cluster_lifted_off_and_frozen_eV": 19.67, "binding_of_that_frozen_cluster_to_the_slab_eV": 3.41, "distance_to_its_periodic_image_ang": 6.0, "atoms_from_its_middle_ang": ["Pt 2.84 -0.01 0.03", "Pt 0.77 1.32 -0.02", "Pt 0.76 -1.33 -0.02", "Pt -1.53 0.01 -0.02", "Pt -1.41 2.46 0.02", "Pt -1.43 -2.45 0.02"], "nearest_slab_atoms_ang": ["H 0.83 -1.44 -1.99", "H 0.83 1.45 -1.99", "H -1.67 0.00 -1.99", "H -1.64 -2.83 -1.95", "H -1.64 2.84 -1.95", "H 3.27 0.00 -1.95", "N 0.86 -1.49 -3.07", "N 0.86 1.49 -3.07", "N -1.72 0.00 -3.06", "N -1.73 -2.98 -3.03", "N -1.73 2.99 -3.03", "N 3.44 0.00 -3.03"]}, "heaped": {"shape": "three-dimensional", "raised_atoms": 3, "distances_between_neighbours_ang": [2.49, 2.49, 2.51, 2.51, 2.52, 2.52, 2.58, 2.92, 2.92], "each_atom's_nearest_in_the_slab_ang": ["N 2.16, N 2.16, H 2.17, H 2.38, H 2.38", "N 2.15, N 2.20, H 2.21, H 2.35, H 2.39", "H 2.97, H 2.97, H 3.02", "H 2.81, H 3.21", "N 2.15, N 2.20, H 2.21, H 2.35, H 2.39", "H 2.82, H 3.21"], "heights_over_the_clean_slab's_highest_atom_but_H_ang": [1.58, 1.58, 3.16, 3.26, 1.58, 3.26], "largest_move_of_a_slab_atom_but_H_ang": 0.18, "bader_charge_e": 0.1, "atoms'_Hirshfeld_moments_muB": [0.0, 0.0, 0.0, -0.5, 0.0, -0.5], "moment_of_the_cell_muB": -1.1, "work_function_eV": 4.6, "binding_within_the_cluster_lifted_off_and_frozen_eV": 17.88, "binding_of_that_frozen_cluster_to_the_slab_eV": 5.8, "distance_to_its_periodic_image_ang": 6.6, "atoms_from_its_middle_ang": ["Pt -2.18 0.00 -0.83", "Pt 0.99 1.75 -0.82", "Pt 1.81 0.00 0.76", "Pt -0.81 -1.29 0.86", "Pt 0.99 -1.75 -0.82", "Pt -0.81 1.29 0.86"], "nearest_slab_atoms_ang": ["N 2.55 -1.56 -2.30", "N 2.55 1.56 -2.30", "N -2.74 -1.48 -2.29", "N -2.74 1.48 -2.29", "H -0.14 0.00 -1.55", "N -0.03 3.02 -2.29", "N -0.03 -3.02 -2.29", "H 3.18 -1.27 -1.55", "H 3.18 1.27 -1.55", "H -2.82 2.18 -1.55", "H -2.82 -2.18 -1.55", "H -0.55 3.44 -1.51", "H -0.55 -3.44 -1.52", "Ti 0.80 -1.51 -3.45", "Ti 0.80 1.51 -3.45", "Ti -1.83 0.00 -3.46", "N -0.08 0.00 -2.58", "H -5.11 0.00 -1.40", "H 2.43 -4.33 -1.40", "H 2.43 4.33 -1.40"]}, "reacted": {"shape": "three-dimensional", "distances_between_neighbours_ang": [2.49, 2.5, 2.5, 2.51, 2.54, 2.55, 2.58, 2.61, 3.18], "each_atom's_nearest_in_the_slab_ang": ["H 1.87", "H 3.22", "N 2.12, H 2.35, H 2.37", "N 2.06, H 2.27", "H 1.98, H 2.13, N 2.15", "H 1.69, N 1.99"], "heights_over_the_clean_slab's_highest_atom_but_H_ang": [3.35, 3.85, 1.77, 1.85, 2.03, 1.88], "slab_bonds_parted": {"H–N": 1}, "largest_move_of_a_slab_atom_but_H_ang": 0.2, "bader_charge_e": 0.15, "atoms'_Hirshfeld_moments_muB": [0.3, 0.2, 0.0, 0.0, 0.4, 0.0], "moment_of_the_cell_muB": 0.9, "work_function_eV": 4.82, "distance_to_its_periodic_image_ang": 5.6, "atoms_from_its_middle_ang": ["Pt -0.28 -0.89 0.90", "Pt 1.43 0.87 1.39", "Pt -1.52 0.59 -0.68", "Pt 0.55 2.07 -0.61", "Pt 1.97 -0.77 -0.42", "Pt -2.16 -1.87 -0.58"], "nearest_slab_atoms_ang": ["H -1.79 -1.99 1.06", "H 0.48 -0.27 -1.63", "N -2.58 -1.55 -2.50", "N 0.06 3.06 -2.35", "N -2.52 1.54 -2.30", "H 3.12 -2.12 -1.61", "N 2.67 -1.51 -2.32", "H -0.32 3.82 -1.76", "H -3.17 1.97 -1.64", "H 2.82 1.41 -1.46", "N 0.15 -0.07 -2.61", "Ti -1.67 -0.02 -3.33", "H 0.22 -2.91 -1.46", "Ti 0.94 1.54 -3.37", "N 2.73 1.50 -2.48", "H -2.61 -4.63 -1.45", "Ti -1.63 -2.98 -3.39", "H -4.97 -2.95 -1.45", "N 0.14 -3.04 -2.47", "N -2.50 -4.52 -2.46", "Ti 0.98 -1.56 -3.58"]}}, "lone_adatom": {"binding_against_the_free_atom_eV": {"r²SCAN+rVV10": 2.21, "RPBE": 1.44, "PBEsol": 2.65}, "in_r²SCAN+rVV10": {"each_atom's_nearest_in_the_slab_ang": ["N 1.94"], "heights_over_the_clean_slab's_highest_atom_but_H_ang": [1.87], "largest_move_of_a_slab_atom_but_H_ang": 0.17, "bader_charge_e": -0.23, "atoms'_Hirshfeld_moments_muB": [0.0], "moment_of_the_cell_muB": 0.0, "work_function_eV": 3.42}}, "free_atom's_unpaired_electrons": {"r²SCAN+rVV10": 2.0, "RPBE": 2.0, "PBEsol": 2.0}, "bulk_metal_cohesive_energy_eV": {"r²SCAN+rVV10": 6.11, "RPBE": 4.83, "PBEsol": 6.41}, "clean_slab_in_r²SCAN+rVV10": {"work_function_eV": 2.51}, "other_runs": "Those of the lone adatom, the clean slab and the other references are in this pair's record of two atoms, and each smaller cluster's in its own.", "notes_on_the_results": {"doubts": ["The flat cluster rests on top of the surface's caps, 1.4 Å higher than the foot of the heaped one, which reaches between them, so heaped less flat isn't a preference of shape. Starts at the lone adatom's depth left no lower intact flat one, though a flat one between them may have been missed.", "With 5 and 6 Pt a learned potential gave a lower structure that came too near its periodic image, such as an endless chain, so a larger cell may hold a lower and longer shape.", "With 1, 2, 3, 4, 5 and 6 Pt a reacted structure lies lower in r²SCAN+rVV10, so the intact ones that the energies use are only metastable.", "The program questioned the state or energy of the free atom in PBEsol (fractionally_occupied_shell)."]}, "run_times": ["relaxations with a learned potential, and not DFT, 5 runs (126 atoms): 1 to 23 s each on one shared H100.", "search for a cluster's structures on the learned potential PET-MAD-S v1.6.0 (126 atoms): 938 s on 8 vCPUs (AMD EPYC).", "search for a cluster's structures on the learned potential PET-OMat-S v1.0.0 (126 atoms): 647 s on 8 vCPUs (AMD EPYC).", "r²SCAN+rVV10 points of a first look at a cluster, in the DFT code, 10 runs (126 atoms): 101 to 208 s each on 8 vCPUs (AMD EPYC, AMD EPYC 9755, Intel Xeon).", "r²SCAN+rVV10 points of a first look at a cluster (first steps chosen on PET-MAD-S v1.6.0, corrected to them), in the DFT code, 10 runs (126 atoms): 83 to 302 s each on 8 vCPUs (AMD EPYC, AMD EPYC 9755, Intel Xeon).", "r²SCAN+rVV10 points of a first look at a cluster (first steps chosen on PET-OMat-S v1.0.0, corrected to them), in the DFT code, 9 runs (126 atoms): 82 to 332 s each on 8 vCPUs (AMD EPYC, Intel Xeon).", "r²SCAN+rVV10 points that relax a cluster (first steps chosen on PET-OMat-S v1.0.0, corrected to them), in the DFT code, 3 runs (126 atoms): 129 to 751 s each on 8 vCPUs (AMD EPYC 9755, Intel Xeon).", "r²SCAN+rVV10 points that relax a cluster (first steps chosen on PET-MAD-S v1.6.0, corrected to them), in the DFT code, 2 runs (126 atoms): 416 to 496 s each on 8 vCPUs (AMD EPYC 9755, Intel Xeon).", "r²SCAN+rVV10 points that relax a cluster, with the search for lower states (first steps chosen on PET-OMat-S v1.0.0, corrected to them), in the DFT code, 2 runs (126 atoms): 2,834 to 4,048 s each on 32 vCPUs (Intel Xeon).", "r²SCAN+rVV10 points that relax a cluster, with the search for lower states (first steps chosen on PET-MAD-S v1.6.0, corrected to them), in the DFT code (126 atoms): 3,206 s on 32 vCPUs (AMD EPYC 9755).", "r²SCAN+rVV10 points that relax a cluster, with the search for lower states, in the DFT code (126 atoms): 3,288 s on 32 vCPUs (AMD EPYC 9755).", "search for a cluster's structures at the lone adatom's depth, on the learned potential PET-MAD-S v1.6.0, 3 runs (126 atoms): 275 to 472 s each on 16 vCPUs (AMD EPYC, Intel Xeon).", "search for a cluster's structures at the lone adatom's depth, on the learned potential PET-OMat-S v1.0.0, 3 runs (126 atoms): 167 to 530 s each on 16 vCPUs (AMD EPYC, Intel Xeon).", "r²SCAN+rVV10 points of a first look at a cluster (first steps chosen on PET-MAD-S v1.6.0, corrected to them), in the DFT code, 7 runs (126 atoms): 18 to 35 s each on one H100.", "r²SCAN+rVV10 points of a first look at a cluster (first steps chosen on PET-OMat-S v1.0.0, corrected to them), in the DFT code, 7 runs (126 atoms): 21 to 35 s each on one H100.", "r²SCAN+rVV10 points that relax a cluster (first steps chosen on PET-OMat-S v1.0.0, corrected to them), in the DFT code (126 atoms): 23 s on one H100.", "RPBE points that relax a cluster, with the search for lower states (first steps chosen on PET-OMat-S v1.0.0, corrected to them), in the DFT code (126 atoms): 931 s on 32 vCPUs (AMD EPYC 9755).", "PBEsol points that relax a cluster, with the search for lower states (first steps chosen on PET-OMat-S v1.0.0, corrected to them), in the DFT code (126 atoms): 337 s on 32 vCPUs (Intel Xeon).", "r²SCAN+rVV10 single points of a cluster lifted off its slab, with the search for lower states, in the DFT code, 2 runs (6 atoms): 807 to 855 s each on 8 vCPUs (AMD EPYC 9755).", "RPBE points that relax a cluster, with the search for lower states, in the DFT code (126 atoms): 1,175 s on 32 vCPUs (Intel Xeon).", "PBEsol points that relax a cluster, with the search for lower states, in the DFT code (126 atoms): 1,061 s on 32 vCPUs (AMD EPYC 9755)."]}